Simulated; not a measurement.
{"material": "amorphous Si₅₅Y₃₁Al₁₄ oxynitride with 31% N", "family": "silicate, aluminate and oxynitride glasses", "design": {"Al": 14, "Mg": 0, "Sr": 0, "La": 0, "Y": 31, "Sc": 0, "Ta": 0, "Ti": 0, "nitrogen": 31}, "nominal_atomic_percent": {"Si": 21.68, "Y": 12.22, "Al": 5.52, "O": 41.8, "N": 18.78}, "method": "One small cell of this glass, which a learned potential quenched from the melt. r²SCAN in the DFT code relaxed the atoms without spin, in a cell whose volume the potential had set, and HSE06 was run on the result. A gap lies between a cell's highest filled and lowest empty levels at Γ, so tail and defect states count. The formation energy is from the elements' crystals and O₂ and N₂ molecules, with no correction. The quench is many orders of magnitude faster than any real melt's, and the glass has no hydrogen or pores, so a deposited film may be denser or lighter. This composition may crystallise, unmix or lose nitrogen when it is really melted.", "check_against_measurements": "None of these values has been checked against measurements.", "atoms_in_the_cell": {"Al": 4, "N": 15, "O": 33, "Si": 18, "Y": 9}, "shows_crystalline_order": false, "formation_energy_ev_per_atom": -2.579, "r2scan_gap_ev": 3.755, "hse06_gap_ev": 4.612, "relaxation": {"converged": true, "steps": 7, "energy_change_ev": -0.137, "largest_force_left_ev_per_angstrom": 0.066}, "structure_from_the_learned_potential": {"cubic_cell_side_angstrom": 10.062, "positions_angstrom": {"Al": [[3.697, 3.861, 7.356], [8.745, 1.741, 2.051], [6.734, 4.836, 8.692], [7.84, 8.676, 6.734]], "N": [[5.888, 9.298, 0.929], [9.077, 10.012, 6.311], [6.427, 8.022, 5.665], [1.805, 9.872, 6.741], [2.268, 4.506, 8.326], [3.151, 2.909, 0.416], [0.735, 6.496, 2.94], [2.981, 0.269, 9.195], [5.366, 1.77, 10.056], [3.542, 8.809, 4.715], [6.659, 1.828, 2.414], [4.69, 9.833, 7.049], [2.207, 5.551, 0.571], [7.219, 5.19, 4.737], [0.632, 9.102, 4.13]], "O": [[0.372, 3.561, 0.088], [7.312, 9.347, 8.294], [8.955, 5.849, 0.602], [8.041, 1.047, 0.487], [0.044, 9.414, 8.938], [9.558, 8.528, 1.619], [0.116, 5.258, 6.296], [1.55, 3.96, 4.26], [8.961, 3.256, 5.35], [7.863, 3.724, 9.607], [2.654, 7.925, 1.641], [8.946, 7.384, 7.205], [6.535, 2.552, 4.999], [3.284, 0.572, 1.766], [7.175, 3.826, 7.241], [0.424, 1.291, 1.904], [0.78, 1.554, 4.831], [1.451, 7.356, 5.987], [0.901, 6.788, 8.514], [3.166, 2.174, 7.096], [6.727, 6.566, 8.903], [5.546, 4.489, 0.937], [5.025, 4.051, 8.576], [3.274, 5.763, 3.175], [8.441, 0.803, 3.816], [5.741, 0.102, 4.349], [8.848, 3.602, 2.12], [3.917, 3.326, 3.551], [10.059, 1.727, 7.914], [8.516, 7.336, 3.923], [5.907, 6.814, 3.207], [3.633, 4.685, 5.791], [3.619, 7.032, 8.662]], "Si": [[5.016, 9.146, 5.552], [1.923, 3.992, 9.95], [2.353, 6.146, 8.987], [3.228, 0.521, 7.495], [7.468, 3.788, 5.664], [9.893, 7.902, 3.099], [1.967, 8.777, 5.352], [3.705, 1.219, 0.289], [9.76, 0.344, 4.793], [6.43, 0.821, 1.021], [9.02, 4.266, 0.587], [2.153, 6.412, 2.057], [4.8, 3.403, 0.05], [6.956, 6.889, 4.455], [3.075, 4.544, 4.276], [0.29, 0.132, 7.522], [6.782, 1.287, 3.97], [0.334, 6.695, 6.96]], "Y": [[4.556, 8.553, 2.598], [0.86, 3.182, 6.482], [7.868, 1.607, 8.426], [8.579, 7.733, 9.645], [5.264, 8.423, 8.883], [1.283, 9.615, 0.746], [5.81, 4.353, 3.026], [9.564, 5.022, 4.007], [2.095, 1.94, 3.128]]}}, "structure_relaxed_by_dft": {"cubic_cell_side_angstrom": 10.062, "positions_angstrom": {"Al": [[3.683, 3.869, 7.359], [8.73, 1.754, 2.038], [6.745, 4.827, 8.668], [7.834, 8.671, 6.736]], "N": [[5.87, 9.292, 0.931], [9.067, 10.029, 6.32], [6.418, 8.021, 5.673], [1.803, 9.882, 6.722], [2.242, 4.511, 8.322], [3.153, 2.915, 0.389], [0.722, 6.501, 2.931], [2.977, 0.265, 9.178], [5.341, 1.763, 0.001], [3.548, 8.795, 4.707], [6.656, 1.824, 2.412], [4.693, 9.867, 7.046], [2.196, 5.557, 0.576], [7.239, 5.178, 4.764], [0.627, 9.114, 4.13]], "O": [[0.373, 3.57, 0.132], [7.305, 9.356, 8.292], [8.957, 5.856, 0.586], [8.021, 1.048, 0.482], [0.022, 9.435, 8.941], [9.542, 8.547, 1.64], [0.097, 5.263, 6.339], [1.576, 3.963, 4.243], [8.98, 3.24, 5.37], [7.879, 3.722, 9.587], [2.651, 7.919, 1.634], [8.951, 7.396, 7.221], [6.563, 2.556, 4.956], [3.234, 0.58, 1.74], [7.163, 3.75, 7.238], [0.409, 1.321, 1.921], [0.792, 1.56, 4.851], [1.425, 7.361, 5.972], [0.92, 6.816, 8.521], [3.139, 2.188, 7.084], [6.749, 6.552, 8.873], [5.556, 4.473, 0.937], [5.02, 4.056, 8.57], [3.256, 5.797, 3.194], [8.451, 0.814, 3.817], [5.756, 0.085, 4.346], [8.773, 3.622, 2.109], [3.959, 3.348, 3.542], [0.03, 1.734, 7.912], [8.529, 7.311, 3.955], [5.94, 6.799, 3.199], [3.631, 4.689, 5.792], [3.615, 7.042, 8.685]], "Si": [[5.013, 9.149, 5.561], [1.922, 4.0, 9.957], [2.358, 6.147, 8.992], [3.218, 0.535, 7.488], [7.489, 3.769, 5.665], [9.885, 7.904, 3.11], [1.967, 8.774, 5.343], [3.681, 1.225, 0.273], [9.761, 0.358, 4.802], [6.407, 0.815, 1.012], [9.016, 4.282, 0.582], [2.147, 6.414, 2.066], [4.795, 3.408, 0.044], [6.946, 6.874, 4.469], [3.107, 4.551, 4.264], [0.301, 0.127, 7.517], [6.788, 1.26, 3.967], [0.34, 6.714, 6.983]], "Y": [[4.561, 8.489, 2.585], [0.881, 3.204, 6.485], [7.9, 1.561, 8.408], [8.541, 7.741, 9.67], [5.25, 8.452, 8.867], [1.278, 9.618, 0.742], [5.937, 4.204, 2.987], [9.567, 5.056, 4.056], [2.111, 1.92, 3.152]]}}, "run_times": ["a learned potential's quench at 7 K/ps in LAMMPS, 4 melts to a run, 4 runs (398 to 401 atoms): 4,342 to 6,537 s each on 4 vCPUs (AMD EPYC).", "a learned potential's quench of 6 small cells in LAMMPS (81 atoms): 298 s on 4 vCPUs (AMD EPYC).", "r²SCAN relaxation, 6 runs (79 to 81 atoms): 33 to 61 s each on 16 vCPUs (AMD EPYC, Intel Xeon).", "r²SCAN single point, 6 runs (79 to 81 atoms): 7 to 11 s each on 16 vCPUs (AMD EPYC, Intel Xeon).", "HSE06 single point, 6 runs (79 to 81 atoms): 18 to 30 s each on 16 vCPUs (AMD EPYC, Intel Xeon)."]}